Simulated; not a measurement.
{"material": "Cmcm BaPdS₂(110) on P6₃mc BeO(10-10)", "family": "junctions of semiconductors and insulators", "design": {"substrate": "BeO", "film": "BaPdS2", "fit": 1}, "method": "One abrupt interface between two stoichiometric slabs in vacuum, at 0 K, with the film strained to the substrate. Indices are on the axes of each space group's standard setting. Each crystal was relaxed beforehand in r²SCAN+rVV10 in VASP. The learned potential PET-MAD ranked its faces and endings, and with D3 chose the arrangement, and but for magnetic metals and some other magnets set the film's thinning and inner displacements and each slab's far face, which DFT holds as they are. r²SCAN+rVV10 in our DFT code (PAW, 480 eV, dipole correction) relaxed up to 6 Å on each side of the interface, and the same atoms of each slab alone, for up to three pairs of endings. The values are those of the pair with the highest work of separation less the cost of its two cuts, which is the potential's less what the bare slabs gain in DFT. Band edges are those of the unstrained bulk crystals in HSE06, plus any spin–orbit shift from r²SCAN in VASP, lined up by the atoms' potentials in each slab's middle, and followed to the interface along any field there.", "check_against_measurements": {"summary": "The valence offsets were compared with published measurements on 103 pairs, whatever face was measured, and the conduction offsets on 40, many of them derived from measured gaps. They were 0.91 and 0.93 eV off (root mean square). Half of the valence offsets were within 0.38 eV, but 19 missed by over 1 eV, and the worst by 3.9 eV. Sorted afterwards, those with a face that is said to be made neutral by a partly filled plane, or with a warning of a field, did no better than predicting no change, and those with a gap of over 6 eV were about 1.2 eV off. The work and the dipole are unchecked. About a fifth of the library was added after this comparison: most of its magnets, ordered alloys and semimetals, every crystal of over 24 atoms, and those with Pr, Nd or a noble gas.", "properties": {"valence offset": {"bar": "missed, with a mean error in a change of 0.92 eV, against a bar of 0.35 and 1.76 for predicting no change", "least_change_taken_as_resolved": "0.95 eV"}, "conduction offset": {"bar": "missed, with a mean error in a change of 0.70 eV, against a bar of 0.35 and 1.42 for predicting no change", "least_change_taken_as_resolved": "0.95 eV"}}}, "warnings": ["Nothing tests how far the two crystals would react in time, or whether this interface could be grown. Other faces, endings or oxygen contents can give very different values."], "substrate": {"formula": "BeO", "space_group": "P6_3mc", "lattice_lengths_A": [2.689, 2.689, 4.366], "face": "(10-10)", "cells_in_the_ending": 1, "outer_planes_before_relaxing": "BeO, BeO at 0.8 Å, BeO at 2.3 Å", "on_the_relaxed_bare_face": "each element's outermost atom lies at a depth of 0.0 Å for O and 0.2 Å for Be", "hse06_gap_eV": 9.59, "r2scan_rvv10_gap_without_spin_orbit_coupling_eV": 8.51, "spin_orbit_coupling_included": false, "bare_ionisation_energy_eV": 8.48, "bare_electron_affinity_eV": -1.12}, "film": {"formula": "BaPdS2", "space_group": "Cmcm", "lattice_lengths_A": [6.777, 10.667, 5.605], "face": "(110)", "cells_in_the_ending": 1, "outer_planes_before_relaxing": "BaS, S at 1.2 Å, Pd₂ at 2.0 Å, S at 2.8 Å", "on_the_relaxed_bare_face": "each element's outermost atom lies at a depth of 0.0 Å for S, 0.2 Å for Ba and 1.9 Å for Pd", "note": "The lattice lengths are the unstrained crystal's, and the bare levels the strained film's.", "hse06_gap_eV": 1.2, "r2scan_rvv10_gap_without_spin_orbit_coupling_eV": 0.33, "spin_orbit_coupling_included": true, "bare_ionisation_energy_eV": 4.04, "bare_electron_affinity_eV": 2.83}, "fit": "2 cells of BaPdS₂(110) on 6 of BeO(10-10), with [001] along [1-210], in 70.4 Å² and 232 atoms; the film is strained by +3.6% and −4.1% in the plane and +0.3% along its normal", "values": {"valence_offset_eV": 4.11, "conduction_offset_eV": -4.28, "work_of_separation_J_per_m2": 0.44, "shortest_distance_across_A": 2.66, "interface_dipole_eV": -0.33, "alignment": "straddling (type I), with the lower conduction edge in BaPdS₂ and the higher valence edge in BaPdS₂"}, "standard_errors": {}, "definitions": {"valence_offset_eV": "The film's valence edge less the substrate's.", "conduction_offset_eV": "The film's conduction edge less the substrate's.", "work_of_separation_J_per_m2": "The energy to part the interface into two relaxed slabs, with the film still strained.", "shortest_distance_across_A": "The shortest distance between an atom of the substrate and one of the film.", "interface_dipole_eV": "How far joining raises the film's levels against the substrate's, from where a common vacuum level puts them."}, "search": ["the learned potential PET-MAD, with D3's dispersion, relaxed 32 placings, and has a work of separation of 0.62 J/m² for this one", "BeO ends, before relaxing and in one cell of its face, in BeO, BeO at 0.8 Å, BeO at 2.3 Å", "BaPdS₂ ends, before relaxing and in one cell of its face, in BaS, S at 1.2 Å, Pd₂ at 2.0 Å, S at 2.8 Å"], "other_endings": [], "bonding": "shortest distance across 2.66 Å (S–Be, the film's atom first); contacts within 1.17 times their covalent radii and 0.7 Å of both atoms' shortest: Ba–O 5.7 per nm² at 2.99–3.05 Å, Ba–Be 8.5 per nm² at 3.27–3.60 Å", "structure": {"cell_A": [[5.377, 0.0, 0.0], [0.0, 13.099, 0.0], [0.0, 0.0, 51.2]], "symbols": "Be O Be O Be O Be O Be O Be O Be O Be O Be O Be O Be O Be O Be O Be O Be O Be O Be O Be O Be O Be O Be O Be O Be O Be O Be O Be O Be O Be O Be O Be O Be O Be O Be O Be O Be O Be O Be O Be O Be O Be O Be O Be O Be O Be O Be O Be O Be O Be O Be O Be O Be O Be O Be O Be O Be O Be O Be O Be O Be O Be O Be O Be O Be O Be O Be O Be O Be O Be O Be O Be O Be O Be O Be O Be O Be O Be O Be O Be O Be O Be O Be O Be O Be O Be O Ba S S Pd Pd S S Ba Ba S S Pd Pd S S Ba Ba S S Pd Pd S S Ba Ba S S Pd Pd S S Ba Ba S S Pd Pd S S Ba Ba S S Pd Pd S S Ba Ba S S Pd Pd S S Ba Ba S S Pd Pd S S Ba", "substrate_atoms": 168, "positions_from_the_learned_potential_A": [[2.69, 4.23, 6.74], [2.69, 2.74, 6.51], [1.34, 2.2, 7.15], [1.34, 0.54, 7.21], [1.34, 4.35, 8.84], [1.34, 2.72, 8.8], [2.69, 2.19, 9.56], [2.69, 0.54, 9.56], [2.69, 4.37, 11.12], [2.69, 2.72, 11.12], [1.34, 2.18, 11.89], [1.34, 0.53, 11.89], [1.34, 4.37, 13.45], [1.34, 2.72, 13.45], [2.69, 2.18, 14.22], [2.69, 0.53, 14.22], [2.69, 4.37, 15.78], [2.69, 2.72, 15.78], [1.34, 2.18, 16.55], [1.34, 0.53, 16.55], [1.35, 4.37, 18.1], [1.35, 2.72, 18.13], [0.0, 2.18, 18.85], [0.0, 0.54, 18.89], [2.69, 4.38, 20.57], [2.69, 2.72, 20.56], [1.33, 2.06, 21.05], [1.33, 0.54, 21.22], [2.69, 8.59, 6.74], [2.69, 7.11, 6.51], [1.34, 6.56, 7.15], [1.34, 4.9, 7.21], [1.34, 8.72, 8.84], [1.34, 7.09, 8.8], [2.69, 6.56, 9.56], [2.69, 4.9, 9.56], [2.69, 8.73, 11.12], [2.69, 7.08, 11.12], [1.34, 6.55, 11.89], [1.34, 4.9, 11.89], [1.34, 8.73, 13.45], [1.34, 7.08, 13.45], [2.69, 6.55, 14.22], [2.69, 4.9, 14.22], [2.69, 8.73, 15.78], [2.69, 7.08, 15.78], [1.34, 6.55, 16.55], [1.34, 4.9, 16.55], [1.35, 8.75, 18.08], [1.34, 7.08, 18.1], [0.0, 6.53, 18.78], [0.0, 4.9, 18.89], [2.69, 8.75, 20.45], [2.69, 7.1, 20.39], [1.36, 6.43, 20.81], [1.33, 4.98, 21.21], [2.69, 12.96, 6.74], [2.69, 11.48, 6.51], [1.34, 10.93, 7.15], [1.34, 9.27, 7.21], [1.34, 13.08, 8.84], [1.34, 11.45, 8.8], [2.69, 10.93, 9.56], [2.69, 9.27, 9.56], [2.69, 13.1, 11.12], [2.69, 11.45, 11.12], [1.34, 10.92, 11.89], [1.34, 9.27, 11.89], [1.34, 13.1, 13.45], [1.34, 11.45, 13.45], [2.69, 10.92, 14.22], [2.69, 9.27, 14.22], [2.69, 13.1, 15.78], [2.69, 11.45, 15.78], [1.34, 10.92, 16.55], [1.34, 9.27, 16.55], [1.35, 0.02, 18.1], [1.34, 11.46, 18.12], [0.0, 10.89, 18.8], [0.0, 9.28, 18.84], [2.69, 0.01, 20.53], [2.69, 11.46, 20.46], [1.36, 10.74, 20.9], [1.35, 9.27, 21.09], [5.38, 4.23, 6.74], [5.38, 2.74, 6.51], [4.03, 2.2, 7.15], [4.03, 0.54, 7.21], [4.03, 4.35, 8.84], [4.03, 2.72, 8.8], [5.38, 2.19, 9.56], [5.38, 0.54, 9.56], [5.38, 4.37, 11.12], [5.38, 2.72, 11.12], [4.03, 2.18, 11.89], [4.03, 0.53, 11.89], [4.03, 4.37, 13.45], [4.03, 2.72, 13.45], [5.38, 2.18, 14.22], [5.38, 0.53, 14.22], [5.38, 4.37, 15.78], [5.38, 2.72, 15.78], [4.03, 2.18, 16.55], [4.03, 0.53, 16.55], [4.03, 4.37, 18.1], [4.03, 2.72, 18.13], [2.69, 2.17, 18.87], [2.69, 0.55, 18.91], [5.38, 4.38, 20.5], [0.0, 2.72, 20.48], [4.05, 2.06, 21.08], [4.05, 0.53, 21.22], [5.38, 8.59, 6.74], [5.38, 7.11, 6.51], [4.03, 6.56, 7.15], [4.03, 4.9, 7.21], [4.03, 8.72, 8.84], [4.03, 7.09, 8.8], [5.38, 6.56, 9.56], [5.38, 4.9, 9.56], [5.38, 8.73, 11.12], [5.38, 7.08, 11.12], [4.03, 6.55, 11.89], [4.03, 4.9, 11.89], [4.03, 8.73, 13.45], [4.03, 7.08, 13.45], [5.38, 6.55, 14.22], [5.38, 4.9, 14.22], [5.38, 8.73, 15.78], [5.38, 7.08, 15.78], [4.03, 6.55, 16.55], [4.03, 4.9, 16.55], [4.03, 8.75, 18.08], [4.03, 7.08, 18.1], [2.69, 6.52, 18.78], [2.69, 4.9, 18.9], [0.0, 8.75, 20.46], [5.38, 7.1, 20.42], [4.02, 6.43, 20.8], [4.05, 4.98, 21.21], [5.38, 12.96, 6.74], [5.38, 11.48, 6.51], [4.03, 10.93, 7.15], [4.03, 9.27, 7.21], [4.03, 13.08, 8.84], [4.03, 11.45, 8.8], [5.38, 10.93, 9.56], [5.38, 9.27, 9.56], [5.38, 13.1, 11.12], [5.38, 11.45, 11.12], [4.03, 10.92, 11.89], [4.03, 9.27, 11.89], [4.03, 13.1, 13.45], [4.03, 11.45, 13.45], [5.38, 10.92, 14.22], [5.38, 9.27, 14.22], [5.38, 13.1, 15.78], [5.38, 11.45, 15.78], [4.03, 10.92, 16.55], [4.03, 9.27, 16.55], [4.03, 0.02, 18.1], [4.03, 11.46, 18.12], [2.69, 10.9, 18.81], [2.69, 9.28, 18.83], [0.0, 0.02, 20.46], [0.0, 11.46, 20.51], [4.02, 10.74, 20.89], [4.03, 9.27, 21.08], [2.63, 8.19, 44.46], [2.63, 4.84, 44.69], [5.32, 2.84, 43.56], [1.28, 4.68, 42.77], [3.98, 4.68, 42.77], [2.63, 6.46, 41.95], [5.32, 4.56, 40.78], [5.32, 7.91, 40.67], [2.63, 5.08, 39.03], [2.63, 8.41, 38.94], [5.32, 6.53, 37.77], [1.29, 8.35, 37.0], [3.97, 8.35, 37.0], [2.63, 3.63, 36.24], [5.32, 8.29, 35.06], [5.32, 5.08, 34.97], [2.63, 8.85, 33.3], [2.63, 5.63, 33.21], [5.32, 3.75, 32.03], [1.29, 5.57, 31.27], [3.97, 5.57, 31.26], [2.63, 7.4, 30.5], [5.32, 5.51, 29.32], [5.32, 8.84, 29.23], [2.63, 6.1, 27.55], [2.62, 2.85, 27.5], [5.32, 7.51, 26.3], [1.3, 9.34, 25.54], [3.98, 9.35, 25.54], [2.63, 4.54, 24.77], [5.33, 9.24, 23.71], [5.33, 5.64, 23.71], [2.63, 1.64, 44.46], [2.63, 11.39, 44.69], [5.32, 9.39, 43.56], [1.28, 11.23, 42.77], [3.98, 11.23, 42.77], [2.63, 13.01, 41.95], [5.32, 11.11, 40.78], [5.32, 1.36, 40.67], [2.63, 11.63, 39.03], [2.63, 1.87, 38.94], [5.32, 13.08, 37.77], [1.29, 1.8, 37.0], [3.97, 1.8, 37.0], [2.63, 10.18, 36.24], [5.32, 1.74, 35.06], [5.32, 11.63, 34.97], [2.63, 2.3, 33.3], [2.63, 12.18, 33.21], [5.32, 10.3, 32.03], [1.29, 12.12, 31.27], [3.97, 12.12, 31.26], [2.63, 0.85, 30.5], [5.32, 12.06, 29.32], [5.32, 2.29, 29.23], [2.63, 12.56, 27.53], [2.63, 9.44, 27.57], [5.32, 0.94, 26.33], [1.29, 2.73, 25.54], [3.97, 2.74, 25.55], [2.64, 11.14, 24.67], [5.3, 2.59, 23.61], [5.33, 12.54, 23.61]], "relaxed_positions_A": [[2.69, 4.23, 6.74], [2.69, 2.74, 6.51], [1.34, 2.2, 7.15], [1.34, 0.54, 7.21], [1.34, 4.35, 8.84], [1.34, 2.72, 8.8], [2.69, 2.19, 9.56], [2.69, 0.54, 9.56], [2.69, 4.37, 11.12], [2.69, 2.72, 11.12], [1.34, 2.18, 11.89], [1.34, 0.53, 11.89], [1.34, 4.37, 13.45], [1.34, 2.72, 13.45], [2.69, 2.18, 14.22], [2.69, 0.53, 14.22], [2.69, 4.37, 15.78], [2.69, 2.72, 15.78], [1.34, 2.18, 16.55], [1.34, 0.53, 16.55], [1.35, 4.36, 18.13], [1.35, 2.71, 18.13], [-0.0, 2.18, 18.89], [0.0, 0.53, 18.89], [2.69, 4.37, 20.63], [2.7, 2.72, 20.6], [1.32, 2.07, 21.14], [1.33, 0.53, 21.22], [2.69, 8.59, 6.74], [2.69, 7.11, 6.51], [1.34, 6.56, 7.15], [1.34, 4.9, 7.21], [1.34, 8.72, 8.84], [1.34, 7.09, 8.8], [2.69, 6.56, 9.56], [2.69, 4.9, 9.56], [2.69, 8.73, 11.12], [2.69, 7.08, 11.12], [1.34, 6.55, 11.89], [1.34, 4.9, 11.89], [1.34, 8.73, 13.45], [1.34, 7.08, 13.45], [2.69, 6.55, 14.22], [2.69, 4.9, 14.22], [2.69, 8.73, 15.78], [2.69, 7.08, 15.78], [1.34, 6.55, 16.55], [1.34, 4.9, 16.55], [1.34, 8.75, 18.1], [1.34, 7.08, 18.09], [0.0, 6.52, 18.8], [0.0, 4.9, 18.88], [2.69, 8.74, 20.45], [2.69, 7.09, 20.39], [1.35, 6.44, 20.85], [1.33, 4.98, 21.21], [2.69, 12.96, 6.74], [2.69, 11.48, 6.51], [1.34, 10.93, 7.15], [1.34, 9.27, 7.21], [1.34, 13.08, 8.84], [1.34, 11.45, 8.8], [2.69, 10.93, 9.56], [2.69, 9.27, 9.56], [2.69, 13.1, 11.12], [2.69, 11.45, 11.12], [1.34, 10.92, 11.89], [1.34, 9.27, 11.89], [1.34, 13.1, 13.45], [1.34, 11.45, 13.45], [2.69, 10.92, 14.22], [2.69, 9.27, 14.22], [2.69, 13.1, 15.78], [2.69, 11.45, 15.78], [1.34, 10.92, 16.55], [1.34, 9.27, 16.55], [1.35, 0.02, 18.13], [1.34, 11.46, 18.11], [0.0, 10.9, 18.84], [0.0, 9.27, 18.83], [2.69, 0.01, 20.56], [2.69, 11.45, 20.47], [1.36, 10.75, 20.96], [1.35, 9.26, 21.06], [5.38, 4.23, 6.74], [5.38, 2.74, 6.51], [4.03, 2.2, 7.15], [4.03, 0.54, 7.21], [4.03, 4.35, 8.84], [4.03, 2.72, 8.8], [5.38, 2.19, 9.56], [5.38, 0.54, 9.56], [5.38, 4.37, 11.12], [5.38, 2.72, 11.12], [4.03, 2.18, 11.89], [4.03, 0.53, 11.89], [4.03, 4.37, 13.45], [4.03, 2.72, 13.45], [5.38, 2.18, 14.22], [5.38, 0.53, 14.22], [5.38, 4.37, 15.78], [5.38, 2.72, 15.78], [4.03, 2.18, 16.55], [4.03, 0.53, 16.55], [4.03, 4.36, 18.13], [4.03, 2.71, 18.13], [2.69, 2.17, 18.91], [2.69, 0.54, 18.91], [5.38, 4.37, 20.54], [0.0, 2.72, 20.47], [4.08, 2.07, 21.18], [4.05, 0.53, 21.22], [5.38, 8.59, 6.74], [5.38, 7.11, 6.51], [4.03, 6.56, 7.15], [4.03, 4.9, 7.21], [4.03, 8.72, 8.84], [4.03, 7.09, 8.8], [5.38, 6.56, 9.56], [5.38, 4.9, 9.56], [5.38, 8.73, 11.12], [5.38, 7.08, 11.12], [4.03, 6.55, 11.89], [4.03, 4.9, 11.89], [4.03, 8.73, 13.45], [4.03, 7.08, 13.45], [5.38, 6.55, 14.22], [5.38, 4.9, 14.22], [5.38, 8.73, 15.78], [5.38, 7.08, 15.78], [4.03, 6.55, 16.55], [4.03, 4.9, 16.55], [4.03, 8.75, 18.1], [4.03, 7.08, 18.09], [2.69, 6.52, 18.8], [2.69, 4.89, 18.89], [-0.0, 8.75, 20.47], [5.38, 7.09, 20.41], [4.02, 6.44, 20.84], [4.05, 4.99, 21.2], [5.38, 12.96, 6.74], [5.38, 11.48, 6.51], [4.03, 10.93, 7.15], [4.03, 9.27, 7.21], [4.03, 13.08, 8.84], [4.03, 11.45, 8.8], [5.38, 10.93, 9.56], [5.38, 9.27, 9.56], [5.38, 13.1, 11.12], [5.38, 11.45, 11.12], [4.03, 10.92, 11.89], [4.03, 9.27, 11.89], [4.03, 13.1, 13.45], [4.03, 11.45, 13.45], [5.38, 10.92, 14.22], [5.38, 9.27, 14.22], [5.38, 13.1, 15.78], [5.38, 11.45, 15.78], [4.03, 10.92, 16.55], [4.03, 9.27, 16.55], [4.03, 0.02, 18.13], [4.03, 11.46, 18.11], [2.69, 10.91, 18.84], [2.69, 9.27, 18.82], [0.0, 0.02, 20.49], [0.0, 11.45, 20.5], [4.02, 10.74, 20.96], [4.02, 9.26, 21.06], [2.63, 8.24, 44.46], [2.63, 4.89, 44.68], [5.32, 2.89, 43.55], [1.28, 4.73, 42.77], [3.98, 4.73, 42.77], [2.63, 6.51, 41.94], [5.32, 4.61, 40.78], [5.32, 7.96, 40.67], [2.63, 5.13, 39.03], [2.63, 8.46, 38.94], [5.31, 6.58, 37.76], [1.29, 8.4, 37.0], [3.97, 8.4, 37.0], [2.63, 3.68, 36.23], [5.32, 8.34, 35.06], [5.32, 5.12, 34.97], [2.63, 8.9, 33.29], [2.63, 5.68, 33.2], [5.31, 3.8, 32.02], [1.29, 5.62, 31.26], [3.97, 5.62, 31.26], [2.63, 7.44, 30.49], [5.32, 5.56, 29.32], [5.32, 8.89, 29.23], [2.63, 6.14, 27.56], [2.62, 2.86, 27.4], [5.32, 7.57, 26.32], [1.3, 9.39, 25.53], [3.97, 9.4, 25.53], [2.63, 4.59, 24.74], [5.33, 9.28, 23.69], [5.32, 5.71, 23.81], [2.63, 1.69, 44.46], [2.63, 11.44, 44.68], [5.32, 9.44, 43.55], [1.28, 11.28, 42.77], [3.98, 11.28, 42.77], [2.63, 13.06, 41.94], [5.32, 11.16, 40.78], [5.32, 1.41, 40.67], [2.63, 11.68, 39.03], [2.63, 1.91, 38.94], [5.31, 13.13, 37.76], [1.29, 1.85, 37.0], [3.97, 1.85, 37.0], [2.63, 10.23, 36.23], [5.32, 1.79, 35.06], [5.32, 11.67, 34.97], [2.63, 2.35, 33.29], [2.63, 12.23, 33.2], [5.31, 10.35, 32.02], [1.29, 12.17, 31.26], [3.97, 12.17, 31.26], [2.63, 0.9, 30.49], [5.32, 12.11, 29.32], [5.32, 2.34, 29.23], [2.63, 12.58, 27.56], [2.64, 9.46, 27.53], [5.31, 1.03, 26.33], [1.28, 2.77, 25.47], [3.97, 2.77, 25.48], [2.64, 11.19, 24.64], [5.29, 2.64, 23.48], [5.33, 12.58, 23.72]], "largest_force_eV_per_A": 0.04}, "run_times": ["structure search with the learned potential PET-MAD and D3 (232 atoms): 400 s on 16 vCPUs (Intel Xeon).", "r²SCAN+rVV10 potentials and edges of a bulk crystal in our DFT code, 2 runs (4 to 8 atoms): 3 to 9 s each on 16 vCPUs (AMD EPYC, Intel Xeon).", "HSE06 band edges of a bulk crystal in our DFT code, 2 runs (4 to 8 atoms): 4 to 12 s each on 16 vCPUs (AMD EPYC).", "r²SCAN+rVV10 relaxation of a slab in our DFT code, 3 runs (64 to 232 atoms): 123 to 1,551 s each on 16 vCPUs (Intel Xeon).", "r²SCAN+rVV10 single point of a slab in our DFT code, 3 runs (64 to 232 atoms): 36 to 268 s each on 16 vCPUs (AMD EPYC, Intel Xeon)."]}